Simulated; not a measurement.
{"formula": "Y3Rh9Sn3P2", "space_group": "P-62m", "property": "plasma frequency and Fermi velocity", "method": {"name": "r²SCAN", "program": "The DFT code and BoltzTraP2 26.3.1", "known_error": "In our tests on 28 metals, its plasma frequencies missed the measured ones by 13% in the median and were mostly too high, most of all in the magnets Fe and FeSn, at 1.7 and 2.6 times the measured."}, "notes": ["BoltzTraP2 interpolated the bands from 196 irreducible k-points. The sums over the Fermi surface are at 300 K, without spin–orbit coupling. The plasma frequency is Drude's, unscreened. All electrons are taken to have one mean free path λ, which isn't calculated. Correlations that make electrons heavier are left out."], "values": {"plasma_frequency_eV": 3.2, "rms_fermi_velocity_1e5_m_per_s": 3.94, "resistivity_times_mean_free_path_1e-16_ohm_m2": 23.0, "lowest_plasma_frequency_eV": 1.68, "highest_plasma_frequency_eV": 5.0, "resistivity_times_mean_free_path_along_best_axis_1e-16_ohm_m2": 10.2, "resistivity_times_mean_free_path_along_worst_axis_1e-16_ohm_m2": 62.2}, "structure": {"cell": {"a": 9.664, "c": 3.531}, "sites": [["Y", "3f", 0.3988, 0, 0], ["Rh", "3g", 0.1652, 0, 0.5], ["Rh", "6k", 0.1858, 0.6997, 0.5], ["Sn", "3f", 0.76, 0, 0], ["P", "2c", "1/3", "2/3", 0]], "relaxed_in": "r²SCAN", "starting_structure": "a guess, made by putting other elements into another crystal's structure, and relaxing or resizing it with learned potentials"}, "ground_state": {"method": "r²SCAN", "program": "dft", "energy_above_hull_meV_per_atom": 0, "magnetic_order": "none"}, "notes_on_the_results": {"notes": ["The plasma frequency is 1.68 eV in the ab plane and 5.00 along c, with a root mean square of 3.20. On their own k-mesh, these sums have 0.42 states per eV and atom at the Fermi level.", "The resistivity times λ is 62.2 × 10⁻¹⁶ Ω m² in the ab plane and 10.2 along c, with a harmonic mean of 23.0."]}, "run_times": {"this_property": ["r²SCAN single point with band energies, 5 runs (17 atoms, 176 k-points): from 14 s (bands at 35 k-points) to 64 s (bands at 80 k-points) on 16 vCPUs, summing to 4.2 min.", "BoltzTraP2, band interpolation and Boltzmann transport, 3 runs (17 atoms, 11 bands): from 5 s (35 irreducible k-points) to 5 s (196 irreducible k-points) on 4 vCPUs (AMD EPYC), summing to 15 s.", "Together these used 68 vCPU-minutes."]}}